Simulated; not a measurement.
{"material": "P6₃mc GaN(0001)A on F-43m BP(111)B", "family": "junctions of semiconductors and insulators", "design": {"substrate": "BP", "film": "GaN", "fit": 1}, "method": "One abrupt interface between two stoichiometric slabs in vacuum, at 0 K, with the film strained to the substrate. Indices are on the axes of each space group's standard setting. Each crystal was relaxed beforehand in r²SCAN+rVV10 in VASP. The learned potential PET-MAD ranked its faces and endings, and with D3 chose the arrangement, and but for magnetic metals and some other magnets set the film's thinning and inner displacements and each slab's far face, which DFT holds as they are. r²SCAN+rVV10 in our DFT code (PAW, 480 eV, dipole correction) relaxed up to 6 Å on each side of the interface, and the same atoms of each slab alone, for up to three pairs of endings. The values are those of the pair whose joined cell has the lowest energy in that DFT, once their unlike far faces are allowed for. The joined cells have the same atoms, and what one far face costs more than another is taken from single points of the same method, on slabs as wide as one repeat of the ending, which have those far faces, as the potential relaxed them, under the same top. Band edges are those of the unstrained bulk crystals in HSE06, plus any spin–orbit shift, lined up by the atoms' potentials in each slab's middle, and followed to the interface along any field there. The spin–orbit shifts of GaN are from r²SCAN in VASP.", "check_against_measurements": {"summary": "The valence offsets were compared with published measurements on 103 pairs, whatever face was measured, and the conduction offsets on 40, many of them derived from measured gaps. They were 0.91 and 0.93 eV off (root mean square). Half of the valence offsets were within 0.38 eV, but 19 missed by over 1 eV, and the worst by 3.9 eV. Sorted afterwards, those with a face that is said to be made neutral by a partly filled plane, or with a warning of a field, did no better than predicting no change, and those with a gap of over 6 eV were about 1.2 eV off. The work and the dipole are unchecked. About a fifth of the library was added after this comparison: most of its magnets, ordered alloys and semimetals, every crystal of over 24 atoms, and those with Pr, Nd or a noble gas.", "properties": {"valence offset": {"bar": "missed, with a mean error in a change of 0.92 eV, against a bar of 0.35 and 1.76 for predicting no change", "least_change_taken_as_resolved": "0.95 eV"}, "conduction offset": {"bar": "missed, with a mean error in a change of 0.70 eV, against a bar of 0.35 and 1.42 for predicting no change", "least_change_taken_as_resolved": "0.95 eV"}}}, "known_limit": "Our DFT code often warns that a k-mesh, which is shifted off Γ, lacks the crystal's symmetry. For 107 bulk crystals with that warning, the HSE06 gaps were within 0.1 eV of VASP's. Its effect on the slabs is untested.", "warnings": ["Nothing tests how far the two crystals would react in time, or whether this interface could be grown. Other faces, endings or oxygen contents can give very different values."], "caution": "Some of these results are doubtful; see the notes after them.", "substrate": {"formula": "BP", "space_group": "F-43m", "lattice_lengths_A": [4.527, 4.527, 4.527], "face": "(111)B", "cells_in_the_ending": 4, "outer_planes_before_relaxing": "B, P₄ at 2.0 Å, B₄ at 2.6 Å", "on_the_relaxed_bare_face": "each element's outermost atom lies at a depth of 0.0 Å for B and 0.6 Å for P", "hse06_gap_eV": 1.95, "r2scan_rvv10_gap_without_spin_orbit_coupling_eV": 1.38, "spin_orbit_coupling_included": false, "bare_ionisation_energy_eV": 5.72, "bare_electron_affinity_eV": 3.78}, "film": {"formula": "GaN", "space_group": "P6_3mc", "lattice_lengths_A": [3.182, 3.182, 5.183], "face": "(0001)A", "cells_in_the_ending": 4, "outer_planes_before_relaxing": "Ga₃, N₄ at 0.6 Å, Ga₄ at 2.6 Å", "on_the_relaxed_bare_face": "each element's outermost atom lies at a depth of 0.0 Å for Ga and 0.3 Å for N", "note": "The lattice lengths are the unstrained crystal's, and the bare levels the strained film's.", "hse06_gap_eV": 3.2, "r2scan_rvv10_gap_without_spin_orbit_coupling_eV": 2.32, "spin_orbit_coupling_included": true, "bare_ionisation_energy_eV": 5.67, "bare_electron_affinity_eV": 2.47}, "fit": "4 cells of GaN(0001)A on 4 of BP(111)B, in 35.5 Å² and 144 atoms; the film is strained by +0.6% and +0.6% in the plane and −0.2% along its normal", "values": {"valence_offset_eV": -1.61, "conduction_offset_eV": -0.36, "work_of_separation_J_per_m2": 4.55, "shortest_distance_across_A": 1.69, "interface_dipole_eV": -1.67, "alignment": "staggered (type II), with the lower conduction edge in GaN and the higher valence edge in BP"}, "standard_errors": {"valence_offset_eV": 0.15, "conduction_offset_eV": 0.15, "interface_dipole_eV": 0.15}, "definitions": {"valence_offset_eV": "The film's valence edge less the substrate's.", "conduction_offset_eV": "The film's conduction edge less the substrate's.", "work_of_separation_J_per_m2": "The energy to part the interface into two relaxed slabs, with the film still strained.", "shortest_distance_across_A": "The shortest distance between an atom of the substrate and one of the film.", "interface_dipole_eV": "How far joining raises the film's levels against the substrate's, from where a common vacuum level puts them.", "standard_errors": "Rough allowances for tied endings, a field in a slab, charge in r²SCAN's bands or a semimetal's gap on the k-mesh. They aren't statistical, and leave out the method's own error."}, "search": ["the learned potential PET-MAD, with D3's dispersion, relaxed 64 placings of 4 pairs of endings, and has a work of separation of 4.57 J/m² for this one", "BP(111)B is made neutral by a partly filled outer plane, and ends, before relaxing and in 4 cells of its face, in B, P₄ at 2.0 Å, B₄ at 2.6 Å", "GaN(0001)A is made neutral by a partly filled outer plane, and ends, before relaxing and in 4 cells of its face, in Ga₃, N₄ at 0.6 Å, Ga₄ at 2.6 Å"], "other_endings": ["in the same DFT with BP ending in P₃, B₄ at 0.7 Å, P₄ at 2.6 Å and GaN ending in N, Ga₄ at 2.0 Å, N₄ at 2.6 Å, which ranks 0.17 J/m² behind: valence offset −1.55 eV, conduction offset −0.30 eV, dipole −0.47 eV and work of separation 4.57 J/m², with a bare ionisation energy of 6.45 eV for BP, a bare ionisation energy of 7.52 eV for GaN and N–B nearest across (its joined cell's furthest atom, of N, moved 0.36 Å; less sure, for a field in a slab, next to no gap in the joined cell, states deep in a bare slab's gap and a rearranged bare slab)", "in the same DFT with GaN ending in N, Ga₄ at 2.0 Å, N₄ at 2.6 Å, which ranks 1.40 J/m² behind: valence offset −1.48 eV, conduction offset −0.22 eV, dipole +0.32 eV and work of separation 3.07 J/m², with a bare ionisation energy of 7.52 eV for GaN and N–B nearest across (its joined cell's furthest atom, of B, moved 1.12 Å; less sure, for a field in a slab, next to no gap in the joined cell, states deep in a bare slab's gap and a rearranged bare slab)"], "bonding": "shortest distance across 1.69 Å (N–B, the film's atom first); contacts within 1.17 times their covalent radii and 0.7 Å of both atoms' shortest: N–B 8.5 per nm² at 1.69 Å, Ga–P 8.5 per nm² at 2.32 Å", "structure": {"cell_A": [[6.402, 0.0, 0.0], [-3.201, 5.544, 0.0], [0.0, 0.0, 60.48]], "symbols": "B B B P P P P B B B B P P P P B B B B P P P P B B B B P P P P B B B B P P P P B B B B P P P P B B B B P P P P B B B B P P P P B B B B P P P P B Ga N N N N Ga Ga Ga Ga N N N N Ga Ga Ga Ga N N N N Ga Ga Ga Ga N N N N Ga Ga Ga Ga N N N N Ga Ga Ga Ga N N N N Ga Ga Ga Ga N N N N Ga Ga Ga Ga N N N N Ga Ga Ga Ga N N N N Ga Ga Ga", "substrate_atoms": 72, "positions_from_the_learned_potential_A": [[-1.55, 2.75, 6.96], [0.0, 0.06, 6.96], [1.55, 2.75, 6.96], [1.67, 0.9, 7.14], [-0.0, 3.78, 7.14], [4.74, 0.89, 7.14], [3.2, 3.7, 7.19], [0.0, 3.71, 9.18], [1.61, 0.92, 9.18], [3.2, 3.7, 9.23], [4.8, 0.92, 9.18], [3.2, 1.84, 9.84], [1.6, 4.63, 9.84], [0.0, 1.85, 9.82], [-1.59, 4.62, 9.84], [1.6, 4.62, 11.8], [3.2, 1.85, 11.8], [-1.6, 4.62, 11.8], [0.0, 1.85, 11.8], [-1.6, 2.77, 12.45], [-0.0, 0.0, 12.45], [1.6, 2.77, 12.45], [3.2, 0.0, 12.45], [0.0, 0.0, 14.41], [4.8, 2.77, 14.41], [3.2, 0.0, 14.41], [1.6, 2.77, 14.41], [0.0, 3.7, 15.06], [1.6, 0.92, 15.06], [3.2, 3.7, 15.06], [4.8, 0.92, 15.06], [1.6, 0.92, 17.02], [-0.0, 3.7, 17.02], [4.8, 0.92, 17.02], [3.2, 3.7, 17.02], [1.6, 4.62, 17.68], [3.2, 1.85, 17.68], [-1.6, 4.62, 17.68], [0.0, 1.85, 17.68], [3.2, 1.85, 19.64], [1.6, 4.62, 19.64], [-0.0, 1.85, 19.64], [-1.6, 4.62, 19.64], [0.0, 0.0, 20.29], [4.8, 2.77, 20.29], [3.2, 0.0, 20.29], [1.6, 2.77, 20.29], [-1.6, 2.77, 22.25], [-0.0, 0.0, 22.25], [1.6, 2.77, 22.25], [3.2, 0.0, 22.25], [1.6, 0.92, 22.9], [-0.0, 3.7, 22.9], [4.8, 0.92, 22.9], [3.2, 3.7, 22.9], [-0.0, 3.69, 24.86], [1.6, 0.93, 24.86], [3.19, 3.69, 24.86], [4.8, 0.92, 24.89], [3.18, 1.86, 25.53], [1.6, 4.6, 25.53], [0.01, 1.86, 25.53], [-1.6, 4.62, 25.49], [1.59, 4.59, 27.5], [3.17, 1.86, 27.5], [-1.61, 4.62, 27.44], [0.02, 1.86, 27.5], [4.79, 2.77, 28.07], [3.2, 5.54, 28.06], [1.59, 2.77, 28.28], [-0.01, 5.54, 28.07], [1.59, 2.77, 30.43], [1.6, 0.93, 53.52], [3.19, 3.69, 51.43], [1.59, 0.92, 51.59], [4.79, 0.92, 51.43], [-0.01, 3.69, 51.43], [1.59, 2.8, 51.0], [3.16, 5.53, 51.0], [0.02, 5.53, 51.0], [4.79, 2.77, 51.05], [1.59, 2.76, 48.99], [0.0, 0.01, 48.99], [3.18, 0.0, 48.99], [4.79, 2.77, 48.99], [3.2, 3.69, 48.43], [1.59, 0.92, 48.41], [4.79, 0.93, 48.43], [-0.01, 3.69, 48.43], [3.19, 3.7, 46.45], [1.59, 0.92, 46.45], [4.79, 0.92, 46.45], [-0.01, 3.7, 46.45], [1.59, 2.77, 45.81], [3.19, 5.54, 45.81], [-0.01, 5.54, 45.81], [4.79, 2.77, 45.81], [1.59, 2.77, 43.86], [3.19, 5.54, 43.86], [-0.01, 5.54, 43.86], [4.79, 2.77, 43.86], [3.19, 3.7, 43.23], [1.59, 0.92, 43.23], [4.79, 0.92, 43.23], [-0.01, 3.7, 43.23], [3.19, 3.7, 41.27], [1.59, 0.92, 41.27], [4.79, 0.92, 41.27], [-0.01, 3.7, 41.27], [1.59, 2.77, 40.64], [3.19, 5.54, 40.64], [-0.01, 5.54, 40.64], [4.79, 2.77, 40.64], [1.59, 2.77, 38.69], [3.19, 5.54, 38.69], [-0.01, 5.54, 38.69], [4.79, 2.77, 38.69], [3.19, 3.7, 38.06], [1.59, 0.92, 38.06], [4.79, 0.92, 38.06], [-0.01, 3.7, 38.06], [3.19, 3.7, 36.1], [1.59, 0.92, 36.1], [4.79, 0.92, 36.1], [-0.01, 3.7, 36.1], [1.59, 2.77, 35.47], [3.19, 5.54, 35.47], [-0.01, 5.54, 35.47], [4.79, 2.77, 35.47], [1.59, 2.77, 33.56], [3.2, 5.53, 33.5], [-0.02, 5.53, 33.5], [4.79, 2.78, 33.5], [3.16, 3.68, 32.89], [1.59, 0.96, 32.89], [4.79, 0.92, 32.94], [0.02, 3.68, 32.89], [3.0, 3.58, 30.92], [1.59, 1.15, 30.92], [4.79, 0.92, 31.0], [0.19, 3.58, 30.92], [6.38, 0.01, 30.37], [3.21, 0.01, 30.37], [4.79, 2.75, 30.37]], "relaxed_positions_A": [[-1.55, 2.75, 6.96], [0.0, 0.06, 6.96], [1.55, 2.75, 6.96], [1.67, 0.9, 7.14], [-0.0, 3.78, 7.14], [4.74, 0.89, 7.14], [3.2, 3.7, 7.19], [0.0, 3.71, 9.18], [1.61, 0.92, 9.18], [3.2, 3.7, 9.23], [4.8, 0.92, 9.18], [3.2, 1.84, 9.84], [1.6, 4.63, 9.84], [0.0, 1.85, 9.82], [-1.59, 4.62, 9.84], [1.6, 4.62, 11.8], [3.2, 1.85, 11.8], [-1.6, 4.62, 11.8], [0.0, 1.85, 11.8], [-1.6, 2.77, 12.45], [0.0, 0.0, 12.45], [1.6, 2.77, 12.45], [3.2, 0.0, 12.45], [0.0, 0.0, 14.41], [4.8, 2.77, 14.41], [3.2, 0.0, 14.41], [1.6, 2.77, 14.41], [0.0, 3.7, 15.06], [1.6, 0.92, 15.06], [3.2, 3.7, 15.06], [4.8, 0.92, 15.06], [1.6, 0.92, 17.02], [0.0, 3.7, 17.02], [4.8, 0.92, 17.02], [3.2, 3.7, 17.02], [1.6, 4.62, 17.68], [3.2, 1.85, 17.68], [-1.6, 4.62, 17.68], [0.0, 1.85, 17.68], [3.2, 1.85, 19.64], [1.6, 4.62, 19.64], [0.0, 1.85, 19.64], [-1.6, 4.62, 19.64], [0.0, 0.0, 20.29], [4.8, 2.77, 20.29], [3.2, 0.0, 20.29], [1.6, 2.77, 20.29], [-1.6, 2.77, 22.25], [0.0, 0.0, 22.25], [1.6, 2.77, 22.25], [3.2, 0.0, 22.25], [1.6, 0.92, 22.9], [0.0, 3.7, 22.9], [4.8, 0.92, 22.9], [3.2, 3.7, 22.9], [0.0, 3.69, 24.86], [1.6, 0.93, 24.86], [3.2, 3.69, 24.86], [4.8, 0.92, 24.89], [3.19, 1.86, 25.53], [1.6, 4.6, 25.53], [0.01, 1.86, 25.53], [-1.6, 4.62, 25.49], [1.6, 4.59, 27.49], [3.17, 1.86, 27.49], [-1.6, 4.62, 27.44], [0.02, 1.86, 27.49], [4.8, 2.77, 28.08], [3.2, 5.54, 28.08], [1.6, 2.77, 28.28], [-0.01, 5.54, 28.08], [1.6, 2.77, 30.47], [1.6, 0.93, 53.55], [3.2, 3.69, 51.46], [1.6, 0.92, 51.62], [4.8, 0.92, 51.46], [-0.01, 3.69, 51.46], [1.59, 2.8, 51.03], [3.17, 5.52, 51.03], [0.02, 5.52, 51.03], [4.79, 2.77, 51.08], [1.59, 2.76, 49.02], [0.0, 0.0, 49.02], [3.19, 0.0, 49.02], [4.8, 2.77, 49.02], [3.2, 3.69, 48.46], [1.59, 0.92, 48.44], [4.8, 0.93, 48.46], [-0.01, 3.69, 48.46], [3.19, 3.69, 46.48], [1.59, 0.92, 46.48], [4.79, 0.92, 46.48], [-0.01, 3.69, 46.48], [1.59, 2.77, 45.84], [3.19, 5.54, 45.84], [-0.01, 5.54, 45.84], [4.79, 2.77, 45.84], [1.59, 2.77, 43.89], [3.19, 5.54, 43.89], [-0.01, 5.54, 43.89], [4.79, 2.77, 43.89], [3.19, 3.69, 43.26], [1.59, 0.92, 43.26], [4.79, 0.92, 43.26], [-0.01, 3.69, 43.26], [3.19, 3.69, 41.3], [1.59, 0.92, 41.3], [4.79, 0.92, 41.3], [-0.01, 3.69, 41.3], [1.59, 2.77, 40.67], [3.19, 5.54, 40.67], [-0.01, 5.54, 40.67], [4.79, 2.77, 40.67], [1.59, 2.77, 38.72], [3.19, 5.54, 38.72], [-0.01, 5.54, 38.72], [4.79, 2.77, 38.72], [3.19, 3.69, 38.09], [1.59, 0.92, 38.09], [4.79, 0.92, 38.09], [-0.01, 3.69, 38.09], [3.19, 3.69, 36.13], [1.59, 0.92, 36.13], [4.79, 0.92, 36.13], [-0.01, 3.69, 36.13], [1.59, 2.77, 35.5], [3.19, 5.54, 35.5], [-0.01, 5.54, 35.5], [4.79, 2.77, 35.5], [1.59, 2.77, 33.59], [3.21, 5.54, 33.53], [-0.02, 5.54, 33.53], [4.79, 2.78, 33.53], [3.16, 3.67, 32.91], [1.59, 0.96, 32.91], [4.79, 0.92, 32.96], [0.03, 3.67, 32.91], [3.0, 3.58, 30.95], [1.59, 1.15, 30.95], [4.8, 0.92, 31.02], [0.19, 3.58, 30.95], [6.38, 0.01, 30.4], [3.21, 0.01, 30.4], [4.8, 2.75, 30.4]], "largest_force_eV_per_A": 0.022}, "notes_on_the_results": {"warnings": ["The slab of BP carries a field, by which its levels are put 0.71 eV higher at the interface than in its middle. The values are less sure for that.", "Alone, the slab of BP has states deep in its gap, as a face that isn't fully reconstructed does. Its bare levels, the dipole and the work may therefore be far from a real surface's, and so may the line-up where the crystals hardly bond.", "The slab of GaN carries a field, by which its levels are put 0.73 eV lower at the interface than in its middle. The values are less sure for that.", "Alone, the slab of GaN has states deep in its gap, as a face that isn't fully reconstructed does. Its bare levels, the dipole and the work may therefore be far from a real surface's, and so may the line-up where the crystals hardly bond.", "The joined cell has next to no gap in r²SCAN, so the offsets depend on how the states there are filled.", "Alone, the slab of BP has rearranged, moving an atom of B by 2.2 Å. Its bare levels are that slab's, and the work is measured against it.", "The comparison with measurements ranked the pairs of endings by their works of separation less the learned potential's costs of cutting their faces, and wasn't repeated with this ranking."]}, "run_times": ["structure search with the learned potential PET-MAD and D3 (144 atoms): 440 s on 16 vCPUs (AMD EPYC).", "r²SCAN+rVV10 potentials and edges of a bulk crystal in our DFT code, 2 runs (2 to 4 atoms): 6 s each on 16 vCPUs (Intel Xeon).", "HSE06 band edges of a bulk crystal in our DFT code, 2 runs (2 to 4 atoms): 7 to 9 s each on 16 vCPUs (Intel Xeon).", "r²SCAN+rVV10 relaxation of a slab in our DFT code, 7 runs (72 to 144 atoms): 45 to 397 s each on 16 vCPUs (AMD EPYC).", "r²SCAN+rVV10 single point of a slab in our DFT code, 7 runs (72 to 144 atoms): 32 to 173 s each on 16 vCPUs (AMD EPYC).", "r²SCAN+rVV10 single points of two or three slabs that differ in their far faces, for the ranking, in our DFT code, 2 runs (72 to 88 atoms): 77 to 582 s each on 16 vCPUs (Intel Xeon).", "HSE06 band edges of BP, at listed points and over the zone, in our DFT code (2 atoms): 7 s on 16 vCPUs (AMD EPYC).", "HSE06 band edges of GaN, at listed points and over the zone, in our DFT code (4 atoms): 8 s on 16 vCPUs (AMD EPYC)."]}